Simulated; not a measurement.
{"material": "amorphous Si₆₆Ta₂₄Sc₁₀ oxide", "family": "silicate, aluminate and oxynitride glasses", "design": {"Al": 0, "Mg": 0, "Sr": 0, "La": 0, "Y": 0, "Sc": 10, "Ta": 24, "Ti": 0, "nitrogen": 0}, "nominal_atomic_percent": {"Si": 21.5, "Ta": 7.82, "Sc": 3.26, "O": 67.43}, "method": "One small cell of this glass, which a learned potential quenched from the melt. r²SCAN in the DFT code relaxed the atoms without spin, in a cell whose volume the potential had set, and HSE06 was run on the result. A gap lies between a cell's highest filled and lowest empty levels at Γ, so tail and defect states count. The formation energy is from the elements' crystals and O₂ and N₂ molecules, with no correction. The quench is many orders of magnitude faster than any real melt's, and the glass has no hydrogen or pores, so a deposited film may be denser or lighter. This composition may crystallise or unmix when it is really melted.", "check_against_measurements": "None of these values has been checked against measurements.", "atoms_in_the_cell": {"O": 54, "Sc": 2, "Si": 18, "Ta": 6}, "shows_crystalline_order": false, "formation_energy_ev_per_atom": -2.965, "r2scan_gap_ev": 3.811, "hse06_gap_ev": 4.948, "relaxation": {"converged": true, "steps": 12, "energy_change_ev": -0.186, "largest_force_left_ev_per_angstrom": 0.039}, "structure_from_the_learned_potential": {"cubic_cell_side_angstrom": 10.731, "positions_angstrom": {"O": [[4.946, 6.854, 1.562], [1.569, 9.3, 5.14], [1.408, 5.554, 0.61], [0.871, 8.57, 9.415], [9.923, 3.714, 10.335], [7.951, 7.505, 8.253], [4.076, 3.614, 7.554], [5.377, 3.582, 2.524], [3.906, 5.282, 10.412], [8.417, 8.279, 5.632], [10.653, 2.362, 5.727], [5.616, 2.45, 0.187], [0.674, 2.159, 1.035], [1.174, 10.365, 7.521], [0.651, 0.021, 2.777], [7.765, 3.711, 1.218], [4.983, 10.616, 0.71], [7.882, 10.158, 3.614], [8.22, 8.053, 0.168], [3.351, 7.806, 10.457], [5.057, 6.696, 4.137], [1.892, 4.14, 6.03], [6.782, 1.453, 2.29], [8.639, 1.87, 4.153], [7.309, 7.033, 2.79], [9.727, 5.493, 1.623], [3.963, 8.566, 5.562], [3.082, 8.482, 8.017], [9.182, 0.885, 1.745], [4.458, 1.004, 3.859], [0.279, 4.291, 3.898], [4.246, 3.711, 4.953], [3.516, 1.659, 1.613], [6.084, 7.34, 6.486], [3.795, 5.971, 6.287], [5.574, 9.0, 2.965], [1.273, 7.092, 2.994], [8.397, 1.365, 6.74], [3.817, 0.504, 6.708], [3.613, 1.294, 9.607], [1.957, 6.205, 8.907], [6.513, 1.193, 8.497], [8.162, 5.602, 10.148], [0.219, 10.392, 0.273], [9.903, 8.558, 3.448], [8.978, 10.482, 8.678], [9.838, 10.527, 5.286], [0.31, 1.562, 9.207], [2.893, 9.405, 2.583], [7.011, 9.766, 7.154], [2.03, 2.291, 4.131], [1.803, 3.619, 9.757], [2.672, 4.384, 2.657], [5.917, 7.013, 9.874]], "Sc": [[4.653, 1.79, 8.013], [8.903, 7.427, 1.881]], "Si": [[2.321, 5.109, 10.059], [1.033, 3.266, 4.959], [4.709, 7.141, 5.652], [7.555, 7.087, 9.787], [5.749, 7.362, 2.859], [6.42, 2.875, 1.532], [2.262, 7.786, 9.22], [8.964, 9.362, 4.555], [3.509, 4.363, 6.268], [0.512, 2.769, 10.238], [7.365, 8.208, 6.906], [4.391, 1.359, 0.243], [0.034, 0.718, 1.46], [9.41, 1.374, 5.507], [7.69, 0.369, 7.825], [8.897, 4.609, 0.466], [8.131, 0.911, 2.954], [4.573, 6.744, 0.012]], "Ta": [[2.812, 9.723, 6.625], [4.46, 10.424, 2.528], [0.087, 10.38, 9.071], [1.063, 5.323, 2.448], [1.203, 9.04, 3.396], [3.746, 2.848, 3.343]]}}, "structure_relaxed_by_dft": {"cubic_cell_side_angstrom": 10.731, "positions_angstrom": {"O": [[4.997, 6.784, 1.556], [1.487, 9.32, 5.083], [1.415, 5.458, 0.591], [0.918, 8.606, 9.568], [9.945, 3.665, 10.329], [7.955, 7.541, 8.212], [4.054, 3.548, 7.548], [5.349, 3.616, 2.467], [3.915, 5.244, 10.392], [8.384, 8.276, 5.552], [10.679, 2.352, 5.708], [5.606, 2.429, 0.158], [0.78, 2.152, 0.982], [1.064, 10.251, 7.535], [0.707, 0.099, 2.812], [7.74, 3.751, 1.137], [5.017, 10.589, 0.738], [7.879, 10.216, 3.566], [8.247, 7.977, 0.139], [3.407, 7.779, 10.479], [5.063, 6.663, 4.142], [1.902, 4.139, 6.002], [6.785, 1.515, 2.281], [8.509, 1.919, 4.297], [7.335, 7.05, 2.803], [9.711, 5.515, 1.545], [3.861, 8.507, 5.582], [3.062, 8.534, 8.072], [9.258, 1.128, 1.897], [4.51, 1.03, 3.88], [0.284, 4.284, 3.857], [4.261, 3.693, 4.952], [3.559, 1.603, 1.648], [6.058, 7.397, 6.469], [3.842, 5.926, 6.321], [5.544, 8.966, 2.988], [1.229, 7.132, 2.924], [8.492, 1.414, 6.894], [3.722, 0.438, 6.767], [3.612, 1.229, 9.63], [1.973, 6.238, 8.927], [6.483, 1.147, 8.502], [8.192, 5.558, 10.021], [0.063, 10.405, 0.359], [9.895, 8.632, 3.402], [8.942, 10.409, 8.756], [9.759, 10.559, 5.287], [0.335, 1.502, 9.207], [2.9, 9.435, 2.575], [7.068, 9.806, 7.086], [2.05, 2.339, 4.086], [1.819, 3.609, 9.656], [2.691, 4.468, 2.707], [5.942, 6.958, 9.845]], "Sc": [[4.63, 1.735, 8.034], [8.919, 7.423, 1.864]], "Si": [[2.332, 5.094, 10.026], [1.032, 3.276, 4.931], [4.692, 7.121, 5.647], [7.575, 7.048, 9.73], [5.761, 7.334, 2.861], [6.407, 2.914, 1.481], [2.285, 7.803, 9.289], [8.929, 9.395, 4.517], [3.516, 4.33, 6.276], [0.551, 2.757, 10.198], [7.367, 8.233, 6.858], [4.405, 1.322, 0.256], [0.05, 0.795, 1.51], [9.389, 1.406, 5.569], [7.7, 0.364, 7.864], [8.905, 4.613, 0.393], [8.114, 1.012, 3.02], [4.61, 6.696, 0.003]], "Ta": [[2.716, 9.68, 6.639], [4.488, 10.437, 2.547], [0.048, 10.347, 9.14], [1.089, 5.32, 2.44], [1.198, 9.076, 3.341], [3.789, 2.839, 3.359]]}}, "run_times": ["a learned potential's quench at 7 K/ps in LAMMPS, 4 melts to a run, 4 runs (399 atoms): 3,408 to 3,678 s each on 4 vCPUs (AMD EPYC).", "a learned potential's quench of 6 small cells in LAMMPS (77 atoms): 244 s on 4 vCPUs (AMD EPYC).", "r²SCAN relaxation, 6 runs (77 to 83 atoms): 47 to 82 s each on 16 vCPUs (AMD EPYC, Intel Xeon).", "r²SCAN single point, 6 runs (77 to 83 atoms): 6 to 19 s each on 16 vCPUs (AMD EPYC, Intel Xeon).", "HSE06 single point, 6 runs (77 to 83 atoms): 16 to 21 s each on 16 vCPUs (AMD EPYC)."]}